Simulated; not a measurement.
{"series": "added H, on bare AlN(10-10)", "what_changes": "the coverage", "about": "These values are gathered from the members' own records, and the series may have further members that aren't given here. A pair of members is compared in the methods that have both. The methods disagree on it if two put it in opposite orders, each by more than any stated margin, and it's otherwise too close to tell if one is within that margin. Signs are counted likewise. A percentage is null where the mean size is within the margin. Agreement between methods doesn't show that they're right.", "quantities": [{"quantity": "the mean energy of 1/2 H₂(g) → H(surface), in eV", "methods_and_checks": ["r²SCAN+rVV10, on the lowest structures that a search on learned potentials and DFT's relaxations found. A mean or a change counts from the starting surface. RPBE, rev-vdW-DF2 and HSE06 are single points on the r²SCAN+rVV10 structures and lattice, and of those only rev-vdW-DF2 has dispersion. The cell keeps the untreated lattice, so a modified layer can be strained. Energies have no zero-point, thermal or spin–orbit terms, and none is a barrier. These values haven't been checked against measurements."], "members": [{"member": "2.2 per nm², or 1/3 for each (1×1) cell of the unreconstructed face", "note": "The added atoms lie on the surface, and break none of its back bonds.", "r²SCAN+rVV10": -0.85, "RPBE": -0.69, "rev-vdW-DF2": -0.77, "HSE06": -0.85}, {"member": "4.3 per nm², or 2/3 for each (1×1) cell of the unreconstructed face", "note": "The added atoms lie on the surface, and break none of its back bonds.", "r²SCAN+rVV10": -0.94, "RPBE": -0.78, "rev-vdW-DF2": -0.87, "HSE06": -0.94}, {"member": "6.5 per nm², or 1 for each (1×1) cell of the unreconstructed face", "note": "The added atoms lie on the surface, and break none of its back bonds.", "r²SCAN+rVV10": -0.88, "RPBE": -0.72, "rev-vdW-DF2": -0.81, "HSE06": -0.88}, {"member": "8.6 per nm², or 4/3 for each (1×1) cell of the unreconstructed face", "note": "The added atoms lie on the surface, and break none of its back bonds.", "r²SCAN+rVV10": -0.9, "RPBE": -0.74, "rev-vdW-DF2": -0.82, "HSE06": -0.89}, {"member": "13.0 per nm², or 2 for each (1×1) cell of the unreconstructed face", "note": "The added atoms lie on the surface, and break none of its back bonds.", "r²SCAN+rVV10": -0.85, "RPBE": -0.69, "rev-vdW-DF2": -0.78, "HSE06": -0.84}, {"member": "19.4 per nm², or 3 for each (1×1) cell of the unreconstructed face", "note": "Back bonds broken in the cell: 4. Added atoms that lie beneath a neighbour, other than H on N, O or a halogen: 2. Atoms other than H, N, O, S and halogens that lie over 1.2 Å from the starting places that they best match: 1 Al (up to 2.9 Å; 1 lifted by over 1.5 Å, and at most 2.2).", "r²SCAN+rVV10": -0.4, "RPBE": -0.27, "rev-vdW-DF2": -0.35, "HSE06": -0.4}], "agreement": {"margin": 0.03, "all methods": {"on_each_member's_sign": {"agree": 6, "disagree": 0}, "on_each_pair's_order": {"agree": 11, "disagree": 0, "too_close_to_tell": 4}}, "RPBE against r²SCAN+rVV10": {"on_each_member's_sign": {"agree": 6, "disagree": 0}, "on_each_pair's_order": {"agree": 11, "disagree": 0, "too_close_to_tell": 4}, "mean_difference": 0.155, "mean_absolute_difference_as_percent_of_the_mean_size": 19.3, "mean_absolute_difference_in_changes_between_members_as_percent_of_their_mean_size": 5.2}, "rev-vdW-DF2 against r²SCAN+rVV10": {"on_each_member's_sign": {"agree": 6, "disagree": 0}, "on_each_pair's_order": {"agree": 11, "disagree": 0, "too_close_to_tell": 4}, "mean_difference": 0.07, "mean_absolute_difference_as_percent_of_the_mean_size": 8.7, "mean_absolute_difference_in_changes_between_members_as_percent_of_their_mean_size": 6.3}, "HSE06 against r²SCAN+rVV10": {"on_each_member's_sign": {"agree": 6, "disagree": 0}, "on_each_pair's_order": {"agree": 11, "disagree": 0, "too_close_to_tell": 4}, "mean_difference": 0.00333, "mean_absolute_difference_as_percent_of_the_mean_size": 0.4, "mean_absolute_difference_in_changes_between_members_as_percent_of_their_mean_size": 2.8}}}, {"quantity": "the rise of the vacuum level over the slab's inside, in eV", "methods_and_checks": [{"for": ["2.2 per nm², or 1/3 for each (1×1) cell of the unreconstructed face", "4.3 per nm², or 2/3 for each (1×1) cell of the unreconstructed face", "6.5 per nm², or 1 for each (1×1) cell of the unreconstructed face", "8.6 per nm², or 4/3 for each (1×1) cell of the unreconstructed face", "13.0 per nm², or 2 for each (1×1) cell of the unreconstructed face"], "about": "r²SCAN+rVV10, on the lowest structures that a search on learned potentials and DFT's relaxations found. A mean or a change counts from the starting surface. RPBE, rev-vdW-DF2 and HSE06 are single points on the r²SCAN+rVV10 structures and lattice, and of those only rev-vdW-DF2 has dispersion. The cell keeps the untreated lattice, so a modified layer can be strained. Energies have no zero-point, thermal or spin–orbit terms, and none is a barrier. These values haven't been checked against measurements."}, {"for": ["19.4 per nm², or 3 for each (1×1) cell of the unreconstructed face"], "about": "r²SCAN+rVV10, on the lowest structures that a search on learned potentials and DFT's relaxations found. A mean or a change counts from the starting surface. RPBE, rev-vdW-DF2 and HSE06 are single points on the r²SCAN+rVV10 structures and lattice, and of those only rev-vdW-DF2 has dispersion. The cell keeps the untreated lattice, so a modified layer can be strained. Energies have no zero-point, thermal or spin–orbit terms, and none is a barrier. These values haven't been checked against measurements. A rebuilt layer's shift of levels depends on the structure that its search ended in, which all the methods share. In 76 such layers a second search moved it by a mean 22% (0.24 eV) in r²SCAN+rVV10, and by up to 2 eV, with a change of sign. It moved 78 plain overlayers' shifts by a mean 4%, and seven of those by 0.05 to 0.5 eV."}], "members": [{"member": "2.2 per nm², or 1/3 for each (1×1) cell of the unreconstructed face", "r²SCAN+rVV10": 0.23, "RPBE": 0.23, "rev-vdW-DF2": 0.2, "HSE06": 0.24}, {"member": "4.3 per nm², or 2/3 for each (1×1) cell of the unreconstructed face", "r²SCAN+rVV10": 0.42, "RPBE": 0.42, "rev-vdW-DF2": 0.37, "HSE06": 0.45}, {"member": "6.5 per nm², or 1 for each (1×1) cell of the unreconstructed face", "r²SCAN+rVV10": 0.63, "RPBE": 0.63, "rev-vdW-DF2": 0.55, "HSE06": 0.66}, {"member": "8.6 per nm², or 4/3 for each (1×1) cell of the unreconstructed face", "r²SCAN+rVV10": 0.8, "RPBE": 0.81, "rev-vdW-DF2": 0.7, "HSE06": 0.85}, {"member": "13.0 per nm², or 2 for each (1×1) cell of the unreconstructed face", "r²SCAN+rVV10": 1.13, "RPBE": 1.14, "rev-vdW-DF2": 0.99, "HSE06": 1.19}, {"member": "19.4 per nm², or 3 for each (1×1) cell of the unreconstructed face", "r²SCAN+rVV10": 1.24, "RPBE": 1.26, "rev-vdW-DF2": 1.09, "HSE06": 1.31}], "agreement": {"margin": 0.03, "all methods": {"on_each_member's_sign": {"agree": 6, "disagree": 0}, "on_each_pair's_order": {"agree": 15, "disagree": 0}}, "RPBE against r²SCAN+rVV10": {"on_each_member's_sign": {"agree": 6, "disagree": 0}, "on_each_pair's_order": {"agree": 15, "disagree": 0}, "mean_difference": 0.00667, "mean_absolute_difference_as_percent_of_the_mean_size": 0.9, "mean_absolute_difference_in_changes_between_members_as_percent_of_their_mean_size": 1.9}, "rev-vdW-DF2 against r²SCAN+rVV10": {"on_each_member's_sign": {"agree": 6, "disagree": 0}, "on_each_pair's_order": {"agree": 15, "disagree": 0}, "mean_difference": -0.0917, "mean_absolute_difference_as_percent_of_the_mean_size": 12.4, "mean_absolute_difference_in_changes_between_members_as_percent_of_their_mean_size": 12.1}, "HSE06 against r²SCAN+rVV10": {"on_each_member's_sign": {"agree": 6, "disagree": 0}, "on_each_pair's_order": {"agree": 15, "disagree": 0}, "mean_difference": 0.0417, "mean_absolute_difference_as_percent_of_the_mean_size": 5.6, "mean_absolute_difference_in_changes_between_members_as_percent_of_their_mean_size": 5.6}}}, {"quantity": "the energy to take off NH₃(g), in eV", "methods_and_checks": ["r²SCAN+rVV10. Each value is one local removal from the lowest structure that a search found, with ligands from within 5 Å. What stays behind was only relaxed, so a value is an upper bound, and can jump by several eV between members with the atom that was within reach and how well its hole heals. All the methods share those structures, so their agreement doesn't make such a jump a trend in etching. None has been checked against a measurement. RPBE, rev-vdW-DF2 and HSE06 are single points on the r²SCAN+rVV10 structures and lattice, and of those only rev-vdW-DF2 has dispersion. The cell keeps the untreated lattice, so a modified layer can be strained. Energies have no zero-point, thermal or spin–orbit terms, and none is a barrier."], "members": [{"member": "4.3 per nm², or 2/3 for each (1×1) cell of the unreconstructed face", "note": "Bonds cut: 3 Al–N and 2 Al–H. It had 1 of its 3 ligands, and took 2 from other atoms.", "r²SCAN+rVV10": 6.09, "RPBE": 4.86, "rev-vdW-DF2": 5.73, "HSE06": 5.72}, {"member": "6.5 per nm², or 1 for each (1×1) cell of the unreconstructed face", "note": "Bonds cut: 3 Al–N and 2 Al–H. It had 1 of its 3 ligands, and took 2 from other atoms.", "r²SCAN+rVV10": 6.06, "RPBE": 4.82, "rev-vdW-DF2": 5.7, "HSE06": 5.68}, {"member": "8.6 per nm², or 4/3 for each (1×1) cell of the unreconstructed face", "note": "Bonds cut: 3 Al–N and 2 Al–H. It had 1 of its 3 ligands, and took 2 from other atoms.", "r²SCAN+rVV10": 6.09, "RPBE": 4.85, "rev-vdW-DF2": 5.74, "HSE06": 5.71}, {"member": "13.0 per nm², or 2 for each (1×1) cell of the unreconstructed face", "note": "Bonds cut: 2 Al–H and 3 Al–N. It had 1 of its 3 ligands, and took 2 from other atoms.", "r²SCAN+rVV10": 6.06, "RPBE": 4.8, "rev-vdW-DF2": 5.72, "HSE06": 5.67}, {"member": "19.4 per nm², or 3 for each (1×1) cell of the unreconstructed face", "note": "Bonds cut: 1 N–H and 1 Al–N. It had 2 of its 3 ligands, and took 1 from other atoms.", "r²SCAN+rVV10": 1.01, "RPBE": 0.09, "rev-vdW-DF2": 0.82, "HSE06": 0.69}], "agreement": {"margin": 0.03, "all methods": {"on_each_member's_sign": {"agree": 5, "disagree": 0}, "on_each_pair's_order": {"agree": 4, "disagree": 0, "too_close_to_tell": 6}}, "RPBE against r²SCAN+rVV10": {"on_each_member's_sign": {"agree": 5, "disagree": 0}, "on_each_pair's_order": {"agree": 4, "disagree": 0, "too_close_to_tell": 6}, "mean_difference": -1.18, "mean_absolute_difference_as_percent_of_the_mean_size": 23.3, "mean_absolute_difference_in_changes_between_members_as_percent_of_their_mean_size": 6.8}, "rev-vdW-DF2 against r²SCAN+rVV10": {"on_each_member's_sign": {"agree": 5, "disagree": 0}, "on_each_pair's_order": {"agree": 4, "disagree": 0, "too_close_to_tell": 6}, "mean_difference": -0.32, "mean_absolute_difference_as_percent_of_the_mean_size": 6.3, "mean_absolute_difference_in_changes_between_members_as_percent_of_their_mean_size": 3.5}, "HSE06 against r²SCAN+rVV10": {"on_each_member's_sign": {"agree": 5, "disagree": 0}, "on_each_pair's_order": {"agree": 4, "disagree": 0, "too_close_to_tell": 6}, "mean_difference": -0.368, "mean_absolute_difference_as_percent_of_the_mean_size": 7.3, "mean_absolute_difference_in_changes_between_members_as_percent_of_their_mean_size": 1.5}}}]}